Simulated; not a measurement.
{"formula": "CmBr2F", "space_group": "R3m", "property": "Bader charges", "method": {"name": "r²SCAN+rVV10, with Bader's analysis of the density", "program": "our DFT code", "known_error": "In our tests on over 100 crystals, our DFT code's and VASP's mean charges of an element differed by 0.01 e in the median, and by about 0.3 e at most, in perchlorates, where our DFT code's match a calculation with all the electrons."}, "notes": ["A Bader charge is not an oxidation state: in a salt it's usually smaller, and in an alloy it also counts how the atoms share the space.", "Our own script averages the atoms' charges, and gives any maximum of the density on a bond between two like atoms of a non-metal or metalloid to those atoms.", "The values leave out spin–orbit coupling.", "The remaining notes are on the crystal's structure and ground state.", "Nearly all the compounds of Cm from which the hull is built are copies of like elements' compounds, so a missing competing phase is likelier than usual.", "The gap of a halide in r²SCAN+rVV10 is typically 25 to 35% too narrow, by our tests.", "With spin–orbit coupling a gap in r²SCAN+rVV10 is usually too narrow, so it needn't be nearer the real one than the gap without.", "r²SCAN+rVV10 can choose the wrong magnetic order, or give one to a crystal that really has none."], "caution": "The crystal's structure or ground state is in some doubt; see the notes after the results.", "structure": {"cell": {"a": 4.087, "c": 20.923}, "sites": [["Cm", "3a", 0, 0, 0], ["Br", "3a", 0, 0, 0.2409], ["Br", "3a", 0, 0, 0.4258], ["F", "3a", 0, 0, 0.6666]], "relaxed_in": "r²SCAN+rVV10", "starting_structure": "a guess, made by putting other elements into another crystal's structure, with its cell estimated from like compounds, by learned potentials and a fit to DFT's volumes"}, "values": {"mean_charges_e": {"Cm": 2.1, "Br": -0.65, "F": -0.81}, "mean_basin_volumes_Å3": {"Cm": 18.0, "Br": 35.6, "F": 11.2}}, "ground_state": {"method": "r²SCAN+rVV10", "program": "our DFT code", "energy_above_hull_meV_per_atom": 0, "magnetic_order": "ferromagnetic", "kind_of_order_is_decided_in_this_method": false}, "notes_on_the_results": {"notes": ["The remaining notes are on the crystal's structure and ground state.", "The crystal's relaxation began in space group Cm with 4 atoms in the primitive cell, and ended within 0.03 Å of the higher symmetry of space group R3m.", "The magnetic order is undecided, since the lowest states are too close to rank with confidence.", "The gap depends on the order: in r²SCAN+rVV10 and on the same k-points, another state, with opposed spins and no net moment, has a gap that is 0.14 eV wider."]}, "run_times": {"this_property": ["Our DFT code, r²SCAN+rVV10 single point with Bader charges (4 atoms, 512 k-points, spin-polarised): 25 s on 16 vCPUs (Intel Xeon)."]}}